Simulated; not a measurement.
{"material": "amorphous Si₄₅Ta₃₈Al₁₇ oxynitride with 38% N", "family": "silicate, aluminate and oxynitride glasses", "design": {"Al": 17, "Mg": 0, "Sr": 0, "La": 0, "Y": 0, "Sc": 0, "Ta": 38, "Ti": 0, "nitrogen": 38}, "nominal_atomic_percent": {"Si": 16.25, "Ta": 13.72, "Al": 6.14, "O": 39.61, "N": 24.28}, "method": "One small cell of this glass, which a learned potential quenched from the melt. r²SCAN in the DFT code relaxed the atoms without spin, in a cell whose volume the potential had set, and HSE06 was run on the result. A gap lies between a cell's highest filled and lowest empty levels at Γ, so tail and defect states count. The formation energy is from the elements' crystals and O₂ and N₂ molecules, with no correction. The quench is many orders of magnitude faster than any real melt's, and the glass has no hydrogen or pores, so a deposited film may be denser or lighter. This composition may crystallise, unmix or lose nitrogen when it is really melted.", "check_against_measurements": "None of these values has been checked against measurements.", "atoms_in_the_cell": {"Al": 4, "N": 19, "O": 31, "Si": 13, "Ta": 11}, "shows_crystalline_order": false, "formation_energy_ev_per_atom": -2.121, "r2scan_gap_ev": 1.95, "hse06_gap_ev": 2.767, "relaxation": {"converged": true, "steps": 9, "energy_change_ev": -0.431, "largest_force_left_ev_per_angstrom": 0.029}, "structure_from_the_learned_potential": {"cubic_cell_side_angstrom": 10.229, "positions_angstrom": {"Al": [[7.161, 8.43, 8.492], [3.506, 3.632, 1.88], [4.532, 0.345, 2.095], [10.125, 4.483, 7.687]], "N": [[9.659, 3.291, 3.743], [3.269, 2.781, 7.579], [5.524, 4.106, 7.479], [8.771, 6.687, 0.268], [0.679, 3.097, 8.742], [1.009, 5.588, 4.545], [6.484, 10.173, 8.379], [9.0, 8.746, 8.447], [10.177, 8.323, 5.668], [2.809, 9.783, 1.973], [4.962, 5.302, 10.223], [4.013, 9.732, 7.233], [10.114, 4.38, 0.781], [7.714, 1.215, 2.946], [1.027, 3.633, 6.344], [9.143, 6.377, 3.146], [5.281, 2.258, 9.702], [5.067, 4.335, 2.611], [1.054, 0.799, 7.111]], "O": [[3.69, 5.536, 4.624], [6.14, 7.725, 9.724], [8.785, 0.761, 5.836], [0.412, 6.074, 8.345], [8.941, 5.263, 6.294], [2.05, 4.172, 2.736], [6.392, 5.017, 5.103], [7.821, 1.315, 0.117], [5.591, 1.587, 6.359], [3.919, 6.959, 8.35], [5.218, 10.094, 3.573], [1.043, 1.929, 1.068], [0.235, 0.308, 3.288], [2.688, 3.725, 0.242], [4.263, 3.365, 5.069], [8.355, 9.255, 1.321], [4.96, 7.637, 4.291], [7.36, 8.406, 3.65], [5.94, 0.172, 0.997], [6.358, 6.57, 1.957], [8.415, 4.607, 8.634], [6.905, 6.988, 7.353], [2.682, 7.728, 5.591], [6.305, 9.335, 5.858], [2.617, 7.297, 2.93], [3.769, 7.706, 0.608], [1.369, 8.645, 8.315], [2.059, 2.054, 4.209], [7.382, 4.42, 0.916], [1.137, 7.897, 0.754], [3.702, 1.911, 2.12]], "Si": [[5.569, 0.068, 6.965], [8.649, 4.98, 0.038], [5.966, 5.1, 1.376], [6.339, 0.976, 9.69], [1.546, 2.374, 7.46], [3.44, 7.147, 4.298], [5.063, 4.626, 4.267], [5.983, 8.924, 4.33], [2.543, 8.169, 1.541], [4.746, 6.955, 9.787], [4.668, 2.861, 6.611], [7.602, 0.462, 1.498], [1.026, 3.273, 0.107]], "Ta": [[2.105, 3.921, 4.838], [2.954, 8.299, 7.377], [7.053, 5.233, 6.965], [9.13, 1.445, 4.072], [1.811, 1.088, 2.569], [0.006, 7.553, 9.409], [4.33, 3.661, 9.144], [9.743, 6.596, 5.044], [9.892, 9.778, 6.907], [0.088, 4.746, 2.797], [7.995, 7.49, 2.005]]}}, "structure_relaxed_by_dft": {"cubic_cell_side_angstrom": 10.229, "positions_angstrom": {"Al": [[7.129, 8.448, 8.536], [3.544, 3.649, 1.82], [4.553, 0.382, 2.157], [10.136, 4.511, 7.69]], "N": [[9.871, 3.242, 3.724], [3.295, 2.75, 7.589], [5.573, 4.026, 7.431], [8.732, 6.684, 0.276], [0.678, 3.1, 8.701], [0.996, 5.574, 4.543], [6.447, 10.211, 8.394], [8.951, 8.75, 8.438], [10.202, 8.305, 5.666], [2.86, 9.797, 2.007], [5.019, 5.318, 10.198], [3.935, 9.722, 7.395], [10.14, 4.368, 0.753], [7.804, 1.256, 2.961], [1.049, 3.676, 6.353], [9.176, 6.338, 3.118], [5.336, 2.351, 9.764], [5.087, 4.376, 2.594], [1.061, 0.82, 7.003]], "O": [[3.648, 5.527, 4.594], [6.03, 7.828, 9.739], [8.769, 0.639, 5.803], [0.395, 6.103, 8.38], [8.941, 5.281, 6.269], [2.08, 4.206, 2.656], [6.374, 5.101, 5.102], [7.858, 1.308, 0.111], [5.502, 1.484, 6.305], [3.821, 6.935, 8.391], [5.295, 10.145, 3.619], [1.091, 1.915, 1.01], [0.252, 0.283, 3.256], [2.717, 3.722, 0.175], [4.285, 3.367, 5.051], [8.354, 9.267, 1.379], [4.908, 7.646, 4.145], [7.344, 8.362, 3.698], [5.956, 0.242, 1.026], [6.405, 6.582, 1.934], [8.407, 4.603, 8.628], [6.835, 6.906, 7.468], [2.736, 7.726, 5.6], [6.177, 9.207, 5.929], [2.509, 7.304, 2.939], [3.699, 7.633, 0.665], [1.295, 8.694, 8.348], [2.104, 2.036, 4.212], [7.417, 4.387, 0.928], [1.074, 7.988, 0.784], [3.707, 1.939, 2.133]], "Si": [[5.481, 0.014, 7.005], [8.666, 4.973, 0.037], [6.015, 5.103, 1.362], [6.356, 1.011, 9.709], [1.58, 2.355, 7.443], [3.394, 7.14, 4.272], [5.056, 4.655, 4.264], [5.955, 8.892, 4.347], [2.485, 8.198, 1.562], [4.685, 6.975, 9.8], [4.656, 2.807, 6.581], [7.632, 0.491, 1.512], [1.052, 3.271, 0.064]], "Ta": [[2.058, 3.878, 4.819], [2.879, 8.285, 7.401], [7.074, 5.2, 6.985], [9.21, 1.402, 4.101], [1.82, 1.103, 2.539], [10.186, 7.598, 9.407], [4.389, 3.715, 9.097], [9.745, 6.617, 5.005], [9.939, 9.754, 6.912], [0.155, 4.734, 2.752], [8.026, 7.491, 2.041]]}}, "run_times": ["a learned potential's quench at 7 K/ps in LAMMPS, 4 melts to a run, 4 runs (399 to 404 atoms): 5,320 to 5,414 s each on 4 vCPUs (AMD EPYC).", "a learned potential's quench of 6 small cells in LAMMPS (80 atoms): 289 s on 4 vCPUs (AMD EPYC).", "r²SCAN relaxation, 6 runs (78 to 83 atoms): 25 to 64 s each on 16 vCPUs (AMD EPYC, Intel Xeon).", "r²SCAN single point, 6 runs (78 to 83 atoms): 7 to 21 s each on 16 vCPUs (AMD EPYC, Intel Xeon).", "HSE06 single point, 6 runs (78 to 83 atoms): 14 to 37 s each on 16 vCPUs (AMD EPYC, Intel Xeon)."]}